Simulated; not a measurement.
{"formula": "Ta4RhPt3", "space_group": "C2/m", "property": "plasma frequency and Fermi velocity", "method": {"name": "r²SCAN", "program": "The DFT code and BoltzTraP2 26.3.1", "known_error": "In our tests on 28 metals, its plasma frequencies missed the measured ones by 13% in the median and were mostly too high, most of all in the magnets Fe and FeSn, at 1.7 and 2.6 times the measured."}, "notes": ["BoltzTraP2 interpolated the bands from 3340 irreducible k-points. The sums over the Fermi surface are at 300 K, without spin–orbit coupling. The plasma frequency is Drude's, unscreened. All electrons are taken to have one mean free path λ, which isn't calculated. Correlations that make electrons heavier are left out."], "values": {"plasma_frequency_eV": 6.26, "rms_fermi_velocity_1e5_m_per_s": 6.52, "resistivity_times_mean_free_path_1e-16_ohm_m2": 8.86, "lowest_plasma_frequency_eV": 5.8, "highest_plasma_frequency_eV": 6.65, "resistivity_times_mean_free_path_along_best_axis_1e-16_ohm_m2": 7.74, "resistivity_times_mean_free_path_along_worst_axis_1e-16_ohm_m2": 10.7}, "structure": {"cell": {"a": 9.021, "b": 3.974, "c": 7.944, "beta": 116.14}, "sites": [["Ta", "4i", 0.2483, 0, 0.3727], ["Ta", "4i", 0.2519, 0, 0.8772], ["Rh", "2a", 0, 0, 0], ["Pt", "2c", 0, 0, 0.5], ["Pt", "4i", 0.5004, 0, 0.2502]], "relaxed_in": "r²SCAN", "starting_structure": "a guess, made by putting other elements into another crystal's structure, and relaxing or resizing it with learned potentials"}, "ground_state": {"method": "r²SCAN", "program": "dft", "energy_above_hull_meV_per_atom": 0, "magnetic_order": "none"}, "notes_on_the_results": {"notes": ["The plasma frequency is 6.65 eV along b, 6.31 at 7° from c and 5.80 at 7° from the normal to the bc plane, with a root mean square of 6.26. On their own k-mesh, these sums have 0.56 states per eV and atom at the Fermi level.", "The resistivity times λ is 7.74 × 10⁻¹⁶ Ω m² along b, 8.62 at 5° from c and 10.7 at 5° from the normal to the bc plane, with a harmonic mean of 8.86."]}, "run_times": {"this_property": ["r²SCAN single point with band energies, 9 runs (8 atoms, 400 k-points): from 12 s (bands at 466 k-points) to 22 s (bands at 1,113 k-points) on 16 vCPUs (AMD EPYC), summing to 2.5 min.", "BoltzTraP2, band interpolation and Boltzmann transport, 3 runs (8 atoms, 7 bands): from 9 s (184 irreducible k-points) to 16 s (1,256 irreducible k-points) on 4 vCPUs (Intel Xeon), summing to 37 s.", "BoltzTraP2, band interpolation and Boltzmann transport (8 atoms, 7 bands, 3,340 irreducible k-points): 38 s on 32 vCPUs (AMD EPYC).", "Together these used 62 vCPU-minutes."]}}